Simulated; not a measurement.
{"series": "Pairs of a vacancy of Al with a defect on a site of As in zinc-blende AlAs, at the charge 0", "what_changes": "the partner", "about": "These values are gathered from the members' own records, and the series may have further members that aren't given here. A pair of members is compared in the methods that have both. The methods disagree on it if two put it in opposite orders, each by more than any stated margin, and it's otherwise too close to tell if one is within that margin. Signs are counted likewise. A percentage is null where the mean size is within the margin. Agreement between methods doesn't show that they're right.", "quantities": [{"quantity": "the relaxation volume, in Å³", "methods_and_checks": ["Plane-wave PAW DFT, from supercells' stresses, with each method on its own lattice. Against measurements, and as a share of their mean size, HSE06 missed the volumes of 12 dopants in Si, Ge, GaAs and diamond by 20% on average, the pressure shifts of 16 levels in Si, Ge, GaAs and InP by 19%, and the traceless dipoles of 6 defects in Si and diamond by 26%, with every clear sign right. Most of those levels' shifts are largely the band's own. No other host was checked, and so no oxide or nitride."], "members": [{"member": "O on a site of As", "HSE06": -31.2, "DD-r²SCAN": -30.0, "r²SCAN": -30.4}, {"member": "Te on a site of As", "HSE06": 2.1, "DD-r²SCAN": 2.9, "r²SCAN": 1.7}, {"member": "a vacancy of As", "HSE06": -0.2, "DD-r²SCAN": 0.4, "r²SCAN": 0.2}], "agreement": {"margin": 0.7, "all methods": {"on_each_member's_sign": {"agree": 2, "disagree": 0, "too_close_to_tell": 1}, "on_each_pair's_order": {"agree": 3, "disagree": 0}}, "DD-r²SCAN against HSE06": {"on_each_member's_sign": {"agree": 2, "disagree": 0, "too_close_to_tell": 1}, "on_each_pair's_order": {"agree": 3, "disagree": 0}, "mean_difference": 0.867, "mean_absolute_difference_as_percent_of_the_mean_size": 7.8, "mean_absolute_difference_in_changes_between_members_as_percent_of_their_mean_size": 1.8}, "r²SCAN against HSE06": {"on_each_member's_sign": {"agree": 2, "disagree": 0, "too_close_to_tell": 1}, "on_each_pair's_order": {"agree": 3, "disagree": 0}, "mean_difference": 0.267, "mean_absolute_difference_as_percent_of_the_mean_size": 4.8, "mean_absolute_difference_in_changes_between_members_as_percent_of_their_mean_size": 3.6}}}]}